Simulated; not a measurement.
{"series": "On bare bixbyite Y₂O₃(111), one Y atom takes 3 Cl and then one CO after another", "what_changes": "their number", "about": "These values are gathered from the members' own records, and the series may have further members that aren't given here. A pair of members is compared in the methods that have both. The methods disagree on it if two put it in opposite orders, each by more than any stated margin, and it's otherwise too close to tell if one is within that margin. Signs are counted likewise. A percentage is null where the mean size is within the margin. Agreement between methods doesn't show that they're right.", "quantities": [{"quantity": "the energy of the whole removal from this site, in eV", "methods_and_checks": ["A model of a step in thermal atomic layer etching. Materials and reagents are varied systematically, so this pair needn't be a known or workable etch. Each value is the energy of its equation's right side less the left, so a large positive one is a very unfavourable step. What isn't in square brackets is a gas. Each gas is the one written molecule, though some would condense or form dimers, as those of Al and Ga do strongly. Plane-wave PAW DFT, with no zero-point terms. Learned potentials proposed the structures, r²SCAN+rVV10 converged them, and any other method is a single point on those. RPBE has no dispersion term, so can put a state that dispersion binds, as it does a large adsorbed molecule, far too high. This sort of step hasn't been checked against measurements on surfaces. With two or more ligands on the atom, one search alone can miss a far lower form. "], "members": [{"member": "1", "note": "[surface] + 3 HCl + CO → [vacancy, 3 H] + YCl₃(CO).", "r²SCAN+rVV10": -0.85, "HSE06-D3(BJ)": -0.79, "rev-vdW-DF2": -0.71, "RPBE": -1.13, "ωB97M-V": -0.64}, {"member": "2", "note": "[surface] + 3 HCl + 2 CO → [vacancy, 3 H] + YCl₃(CO)₂.", "r²SCAN+rVV10": -1.43, "HSE06-D3(BJ)": -1.35, "rev-vdW-DF2": -1.26, "RPBE": -1.51, "ωB97M-V": -1.18}], "agreement": {"margin": 0.03, "all methods but RPBE": {"on_each_member's_sign": {"agree": 2, "disagree": 0}, "on_each_pair's_order": {"agree": 1, "disagree": 0}}, "all methods": {"on_each_member's_sign": {"agree": 2, "disagree": 0}, "on_each_pair's_order": {"agree": 1, "disagree": 0}}, "HSE06-D3(BJ) against r²SCAN+rVV10": {"on_each_member's_sign": {"agree": 2, "disagree": 0}, "on_each_pair's_order": {"agree": 1, "disagree": 0}, "mean_difference": 0.07, "mean_absolute_difference_as_percent_of_the_mean_size": 6.1, "mean_absolute_difference_in_changes_between_members_as_percent_of_their_mean_size": 3.4}, "rev-vdW-DF2 against r²SCAN+rVV10": {"on_each_member's_sign": {"agree": 2, "disagree": 0}, "on_each_pair's_order": {"agree": 1, "disagree": 0}, "mean_difference": 0.155, "mean_absolute_difference_as_percent_of_the_mean_size": 13.6, "mean_absolute_difference_in_changes_between_members_as_percent_of_their_mean_size": 5.2}, "ωB97M-V against r²SCAN+rVV10": {"on_each_member's_sign": {"agree": 2, "disagree": 0}, "on_each_pair's_order": {"agree": 1, "disagree": 0}, "mean_difference": 0.23, "mean_absolute_difference_as_percent_of_the_mean_size": 20.2, "mean_absolute_difference_in_changes_between_members_as_percent_of_their_mean_size": 6.9}, "RPBE against r²SCAN+rVV10": {"on_each_member's_sign": {"agree": 2, "disagree": 0}, "on_each_pair's_order": {"agree": 1, "disagree": 0}, "mean_difference": -0.18, "mean_absolute_difference_as_percent_of_the_mean_size": 15.8, "mean_absolute_difference_in_changes_between_members_as_percent_of_their_mean_size": 34.5}}}, {"quantity": "the energy of the whole removal from the bulk crystal, in eV", "methods_and_checks": ["A model of a step in thermal atomic layer etching. Materials and reagents are varied systematically, so this pair needn't be a known or workable etch. Each value is the energy of its equation's right side less the left, so a large positive one is a very unfavourable step. What isn't in square brackets is a gas. Each gas is the one written molecule, though some would condense or form dimers, as those of Al and Ga do strongly. Plane-wave PAW DFT, with no zero-point terms. Learned potentials proposed the structures, r²SCAN+rVV10 converged them, and any other method is a single point on those. RPBE has no dispersion term, so can put a state that dispersion binds, as it does a large adsorbed molecule, far too high. This sort of step hasn't been checked against measurements on surfaces. With two or more ligands on the atom, one search alone can miss a far lower form. "], "members": [{"member": "1", "note": "[Y's share of the crystal] + 3 HCl + CO → YCl₃(CO) + 1.5 H₂O.", "r²SCAN+rVV10": 0.56, "HSE06-D3(BJ)": 0.61, "rev-vdW-DF2": 0.53, "RPBE": -0.25, "ωB97M-V": 0.74}, {"member": "2", "note": "[Y's share of the crystal] + 3 HCl + 2 CO → YCl₃(CO)₂ + 1.5 H₂O.", "r²SCAN+rVV10": -0.02, "HSE06-D3(BJ)": 0.05, "rev-vdW-DF2": -0.02, "RPBE": -0.63, "ωB97M-V": 0.2}], "agreement": {"margin": 0.03, "all methods but RPBE": {"on_each_member's_sign": {"agree": 1, "disagree": 0, "too_close_to_tell": 1}, "on_each_pair's_order": {"agree": 1, "disagree": 0}}, "all methods": {"on_each_member's_sign": {"agree": 0, "disagree": 2}, "on_each_pair's_order": {"agree": 1, "disagree": 0}}, "HSE06-D3(BJ) against r²SCAN+rVV10": {"on_each_member's_sign": {"agree": 1, "disagree": 0, "too_close_to_tell": 1}, "on_each_pair's_order": {"agree": 1, "disagree": 0}, "mean_difference": 0.06, "mean_absolute_difference_as_percent_of_the_mean_size": 20.7, "mean_absolute_difference_in_changes_between_members_as_percent_of_their_mean_size": 3.4}, "rev-vdW-DF2 against r²SCAN+rVV10": {"on_each_member's_sign": {"agree": 1, "disagree": 0, "too_close_to_tell": 1}, "on_each_pair's_order": {"agree": 1, "disagree": 0}, "mean_difference": -0.015, "mean_absolute_difference_as_percent_of_the_mean_size": 5.2, "mean_absolute_difference_in_changes_between_members_as_percent_of_their_mean_size": 5.2}, "ωB97M-V against r²SCAN+rVV10": {"on_each_member's_sign": {"agree": 1, "disagree": 0, "too_close_to_tell": 1}, "on_each_pair's_order": {"agree": 1, "disagree": 0}, "mean_difference": 0.2, "mean_absolute_difference_as_percent_of_the_mean_size": 69.0, "mean_absolute_difference_in_changes_between_members_as_percent_of_their_mean_size": 6.9}, "RPBE against r²SCAN+rVV10": {"on_each_member's_sign": {"agree": 0, "disagree": 1, "too_close_to_tell": 1}, "on_each_pair's_order": {"agree": 1, "disagree": 0}, "mean_difference": -0.71, "mean_absolute_difference_as_percent_of_the_mean_size": 244.8, "mean_absolute_difference_in_changes_between_members_as_percent_of_their_mean_size": 34.5}}}]}